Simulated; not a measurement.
{"series": "Reactions with BCl3 in the gas: exchange of ligands, by its B–Cl, at a precursor's H", "what_changes": "the precursor, which may be a fragment of one or the product of its earlier exchanges, and may never have been made", "about": "These values are gathered from the members' own records, and the series may have further members that aren't given here. A pair of members is compared in the methods that have both. The methods disagree on it if two put it in opposite orders, each by more than any stated margin, and it's otherwise too close to tell if one is within that margin. Signs are counted likewise. A percentage is null where the mean size is within the margin. Agreement between methods doesn't show that they're right.", "quantities": [{"quantity": "the reaction's enthalpy at 298 K, in kJ/mol", "methods_and_checks": ["Single points in def2-TZVPD in PySCF, on ωB97X-D3(BJ) structures (or in a few cases ωB97X-V's) that the learned potential OrbMol-v2 proposed, with harmonic thermal terms. Each is one reaction of free molecules in the gas, which was listed by rule, and the pair may react faster in another way. Against measurements on small molecules, ωB97M-V missed three of our five marks. Its reaction enthalpies are off by 7 kJ/mol on average (8%) in 27 cases with no transition metal, which passed, and by 20 (24%) in 14 with one, which missed. Its 16 rates of abstraction are off threefold on average, which passed. Its 12 other rates are off twentyfold, and their changes between like cases by 106%, which missed. The worst are its only two of transition metals: Ti(NMe2)4 with NH3 is ten million times too slow, for no known reason, and Fe(CO)4 with H2, which changes spin, 20,000 times too fast. Its 20 activation energies are off by 7 kJ/mol (42%), which missed. In that order CCSD(T), which lacks that Ti case, is off by 6%, 16%, elevenfold, eightfold and 21%. Four more cases have no calculated rate. Nearly all the rates are of silanes and germanes, and none is of Mo, W, Ru, Rh or Ir, nor of an exchange between centres, a silylation, an addition to an oxo or a transfer of O."], "members": [{"member": "GeH4 + BCl3 → GeH3Cl + BHCl2", "ωB97M-V": 8.0, "PW6B95-D3(BJ)": 6.7, "PBE0-D3(BJ)": 9.6, "r²SCAN-D4": 12.1}, {"member": "MoH2Cp2 + BCl3 → MoHCp2Cl + BHCl2 (Cp is cyclopentadienyl, C5H5)", "ωB97M-V": 13.1, "PW6B95-D3(BJ)": 7.7, "PBE0-D3(BJ)": 15.8, "r²SCAN-D4": 14.1}, {"member": "SiH2I2 + BCl3 → SiHClI2 + BHCl2", "ωB97M-V": -15.1, "PW6B95-D3(BJ)": -15.5, "PBE0-D3(BJ)": -12.8, "r²SCAN-D4": -12.4}, {"member": "SiH3N(CH3)2 + BCl3 → SiH2ClN(CH3)2 + BHCl2", "ωB97M-V": -40.8, "PW6B95-D3(BJ)": -40.3, "PBE0-D3(BJ)": -38.4, "r²SCAN-D4": -38.2}, {"member": "SiHCl3 + BCl3 → SiCl4 + BHCl2", "ωB97M-V": -14.5, "PW6B95-D3(BJ)": -13.2, "PBE0-D3(BJ)": -11.4, "r²SCAN-D4": -11.8}, {"member": "WH2Cp2 + BCl3 → WHCp2Cl + BHCl2 (Cp is cyclopentadienyl, C5H5)", "ωB97M-V": 7.6, "PW6B95-D3(BJ)": 3.6, "PBE0-D3(BJ)": 10.9, "r²SCAN-D4": 10.3}], "agreement": {"margin": 4.0, "all methods": {"on_each_member's_sign": {"agree": 5, "disagree": 0, "too_close_to_tell": 1}, "on_each_pair's_order": {"agree": 11, "disagree": 0, "too_close_to_tell": 4}}, "PW6B95-D3(BJ) against ωB97M-V": {"on_each_member's_sign": {"agree": 5, "disagree": 0, "too_close_to_tell": 1}, "on_each_pair's_order": {"agree": 12, "disagree": 0, "too_close_to_tell": 3}, "mean_difference": -1.55, "mean_absolute_difference_as_percent_of_the_mean_size": 13.0, "mean_absolute_difference_in_changes_between_members_as_percent_of_their_mean_size": 13.3}, "PBE0-D3(BJ) against ωB97M-V": {"on_each_member's_sign": {"agree": 6, "disagree": 0}, "on_each_pair's_order": {"agree": 13, "disagree": 0, "too_close_to_tell": 2}, "mean_difference": 2.57, "mean_absolute_difference_as_percent_of_the_mean_size": 15.5, "mean_absolute_difference_in_changes_between_members_as_percent_of_their_mean_size": 3.1}, "r²SCAN-D4 against ωB97M-V": {"on_each_member's_sign": {"agree": 6, "disagree": 0}, "on_each_pair's_order": {"agree": 11, "disagree": 0, "too_close_to_tell": 4}, "mean_difference": 2.63, "mean_absolute_difference_as_percent_of_the_mean_size": 15.9, "mean_absolute_difference_in_changes_between_members_as_percent_of_their_mean_size": 4.4}}}, {"quantity": "the enthalpy of the fastest path's highest saddle over the free reactants at 298 K, in kJ/mol", "methods_and_checks": ["Single points in def2-TZVPD in PySCF, on ωB97X-D3(BJ) structures (or in a few cases ωB97X-V's) that the learned potential OrbMol-v2 proposed, with harmonic thermal terms. Each is one reaction of free molecules in the gas, which was listed by rule, and the pair may react faster in another way. Against measurements on small molecules, ωB97M-V missed three of our five marks. Its reaction enthalpies are off by 7 kJ/mol on average (8%) in 27 cases with no transition metal, which passed, and by 20 (24%) in 14 with one, which missed. Its 16 rates of abstraction are off threefold on average, which passed. Its 12 other rates are off twentyfold, and their changes between like cases by 106%, which missed. The worst are its only two of transition metals: Ti(NMe2)4 with NH3 is ten million times too slow, for no known reason, and Fe(CO)4 with H2, which changes spin, 20,000 times too fast. Its 20 activation energies are off by 7 kJ/mol (42%), which missed. In that order CCSD(T), which lacks that Ti case, is off by 6%, 16%, elevenfold, eightfold and 21%. Four more cases have no calculated rate. Nearly all the rates are of silanes and germanes, and none is of Mo, W, Ru, Rh or Ir, nor of an exchange between centres, a silylation, an addition to an oxo or a transfer of O."], "members": [{"member": "GeH4 + BCl3 → GeH3Cl + BHCl2", "ωB97M-V": 106.1, "PW6B95-D3(BJ)": 99.5, "PBE0-D3(BJ)": 93.5, "r²SCAN-D4": 101.1}, {"member": "MoH2Cp2 + BCl3 → MoHCp2Cl + BHCl2 (Cp is cyclopentadienyl, C5H5)", "ωB97M-V": 35.4, "PW6B95-D3(BJ)": 28.2, "PBE0-D3(BJ)": 31.6, "r²SCAN-D4": 36.8}, {"member": "SiH2I2 + BCl3 → SiHClI2 + BHCl2", "ωB97M-V": 92.6, "PW6B95-D3(BJ)": 82.2, "PBE0-D3(BJ)": 74.8, "r²SCAN-D4": 82.2}, {"member": "SiH3N(CH3)2 + BCl3 → SiH2ClN(CH3)2 + BHCl2", "ωB97M-V": 39.5, "PW6B95-D3(BJ)": 34.1, "PBE0-D3(BJ)": 28.9, "r²SCAN-D4": 34.7}, {"member": "SiHCl3 + BCl3 → SiCl4 + BHCl2", "ωB97M-V": 116.1, "PW6B95-D3(BJ)": 108.7, "PBE0-D3(BJ)": 100.4, "r²SCAN-D4": 107.0}, {"member": "WH2Cp2 + BCl3 → WHCp2Cl + BHCl2 (Cp is cyclopentadienyl, C5H5)", "ωB97M-V": 46.4, "PW6B95-D3(BJ)": 39.8, "PBE0-D3(BJ)": 41.9, "r²SCAN-D4": 47.3}], "agreement": {"margin": 4.0, "all methods": {"on_each_member's_sign": {"agree": 6, "disagree": 0}, "on_each_pair's_order": {"agree": 14, "disagree": 0, "too_close_to_tell": 1}}, "PW6B95-D3(BJ) against ωB97M-V": {"on_each_member's_sign": {"agree": 6, "disagree": 0}, "on_each_pair's_order": {"agree": 15, "disagree": 0}, "mean_difference": -7.27, "mean_absolute_difference_as_percent_of_the_mean_size": 10.0, "mean_absolute_difference_in_changes_between_members_as_percent_of_their_mean_size": 4.3}, "PBE0-D3(BJ) against ωB97M-V": {"on_each_member's_sign": {"agree": 6, "disagree": 0}, "on_each_pair's_order": {"agree": 14, "disagree": 0, "too_close_to_tell": 1}, "mean_difference": -10.8, "mean_absolute_difference_as_percent_of_the_mean_size": 14.9, "mean_absolute_difference_in_changes_between_members_as_percent_of_their_mean_size": 16.3}, "r²SCAN-D4 against ωB97M-V": {"on_each_member's_sign": {"agree": 6, "disagree": 0}, "on_each_pair's_order": {"agree": 14, "disagree": 0, "too_close_to_tell": 1}, "mean_difference": -4.5, "mean_absolute_difference_as_percent_of_the_mean_size": 7.2, "mean_absolute_difference_in_changes_between_members_as_percent_of_their_mean_size": 13.7}}}]}